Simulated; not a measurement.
{"film": "amorphous Ga₂O₃", "defect": "one H in an oxygen vacancy", "series": "Single H atoms in oxygen vacancies in amorphous Ga₂O₃, from site to site", "method": "Plane-wave PAW DFT in our DFT code, at the one k-point (¼, ¼, ¼) and at the film's own fixed lattice. r²SCAN found the structures, with the middle of a smooth cutoff at 330 eV in the searches and then at 540 eV. HSE06, DD-PBE0 and HISS are single points at those structures, at 510 eV. DD-PBE0 has 1/ε∞ = 0.307 of exact exchange, by the film's calculated ε∞, and HISS is a double range-separated hybrid. An even number of electrons was relaxed without spin, and then tested for a lower magnetic state in r²SCAN, but in the hybrids only at saddles with a narrow gap. \"HSE06, relaxed\" is no single point, but has each structure converged again in HSE06. At each charge DFT relaxed starting structures about the site, and for a full shell that stayed there a learned potential proposed more. The lowest form at the site was taken, which needn't be the lowest in the cell. Where hops were searched, it then settled, step by step, into any lower minimum that it reaches with its electrons kept, either over less than 0.2 eV or, if that minimum is no hop away, by a way no higher than its lowest hop. Values are for the settled form unless they say otherwise. Only forms with the H on metal were searched, and a hydroxyl beside trapped electrons may lie lower. Further electrons count as the defect's if a metal within 4.2 Å of the H has a good share of them, so their trap may be a new bond beside it. Some starts at −1 moved metals or an O by 1 to 3 Å to make room for one, and how fast such a form arises is unknown. The learned potential followed up only the first round of those starts, and only where that gave a new or lower form. A hop moves an O or H by over 1.5 Å to another site, or changes what an H is bonded to. It keeps any trapped electrons at every minimum and saddle on its way, and in r²SCAN has a barrier back of at least 0.15 eV. Its barrier is r²SCAN's highest saddle over the start, with no zero-point energy or correction for images. Where it has several, those within 0.1 eV of that one were tested too, and some lower ones, as where its prefactor is large. Its rate adds the waiting time over any of them that lengthens the wait by a quarter or more in some method. An untested one may still be the slowest. A rate is along that one way, and counts no time in any minimum but the start. A hop's end may fall further. A single hop may be undone, so these aren't the activation energies of diffusion. Climbing-image nudged elastic bands (NEBs) ran towards the likeliest neighbouring minima. A saddle was sought at each hump, and any that converged was relaxed down both sides, until saddles, or NEBs with no hump, joined the two ends, or a few rounds had run. The lowest hops found are given, with each sort of end in turn. Rates are from harmonic transition-state theory with quantum modes and no thermal expansion, times Skodje and Truhlar's tunnelling factor for a parabolic barrier. A prefactor is one saddle's rate divided by exp(−barrier/kT), so it includes the zero-point energy, which the barrier leaves out. Every method's rate has r²SCAN's prefactor, in which any other mode within 15 cm⁻¹ of zero counts as 15. The modes are the whole cell's, at the lower cutoff. Structures and charges are r²SCAN's. In, Ga and Zn count as bonded to O within 2.65, 2.35 and 2.5 Å, and to H within 2.45, 2.2 and 2.25. A bond to O is broken or made if it passes that by 0.15 Å on both sides. Coordinates are in Å from the O, the vacant site, the H or the middle of two H.", "film's_making": "The film is modelled by 8 cubic, periodic and stoichiometric cells of 180 atoms, with no surface and no hydrogen of their own. A learned potential cooled each from a melt, at 10 K/ps from 1,900 to 700 K, at no pressure. r²SCAN relaxed the cells to zero pressure, though a cube keeps a shear stress of about 1 GPa, and aged them: it put a vacancy (neutral, and +2) or a proton at each O, or a hydride beside each metal atom, relaxed, undid that and relaxed again, and kept any form that was over 0.04 eV lower with no O–O or metal–metal bond. A wider search can still find lower ones. A sputtered or ALD film isn't made so, and its structure may differ.", "known_errors": "At 34 sites r²SCAN's search was repeated with twice the effort and another seed. Of their 50 lowest barriers, 37 stayed within 0.05 eV. The rest moved by a median of 24%, and three several-fold, mostly as the defect began in another form. At the full cutoff and with opposite finite differences, 12 hops' r²SCAN prefactors moved by 0.08 of a decade (root mean square; 20%), but the harmonic approximation itself wasn't tested. Converged again in cells eight times as large, in r²SCAN at the lower cutoff, 61 barriers moved by 0.10 eV (root mean square; 12% of their mean), and most where the defect rearranges the film widely. Nine more had saddles whose filled level lay over r²SCAN's conduction edge or within 0.3 eV of it, and at least four of those ionised. Even with their electrons kept at the defect, the nine fell by 25% on average (17% in HSE06 at those structures), and two by over 75%. At the same structures, 31 r²SCAN barriers differed in VASP by 0.05 eV (root mean square; 6%). Against the RPA at the same structures, 36 barriers of defects with H were on average 12% lower in r²SCAN, and 7 to 8% in HSE06 and DD-PBE0, while HISS's scattered by 12%. For 24 of bare vacancies, the root mean square difference was 5% in HSE06 and DD-PBE0, 10% in r²SCAN and 14% in HISS.", "lab_check": "We found no measured barrier or rate that is known to be this defect's, so these values are unchecked. Models of films' anneals and transistors' drift that were built on like calculations have missed their tests against measurements.", "cell": {"atoms": "Ga72 O108", "side_Å": 12.87, "film's_density_g/cm³": 5.26}, "site": "cell 5, site 136 (Ga3), an O that was chosen at random, apart from its cell's others", "charges": [{"charge": "+1", "start": {"vacant_O_site_in_the_perfect_film": {"its_metals_(and_how_many_O_each_has)": "Ga at 1.83 Å (4 O), Ga at 1.91 Å (5 O), Ga at 1.92 Å (5 O)", "Bader_charge_e": -1.31, "electron's_potential_energy_over_the_mean_at_O_eV": -0.3}, "hydrogen_is": "H on metal", "hydrogen": [{"nearest_O_Å": 2.446, "its_metals": "Ga at 1.67 Å (4 O), Ga at 1.72 Å (4 O)", "Bader_charge_e": -0.48}]}, "search": "36 relaxations at neighbouring places, 22 NEBs and 27 saddles", "hops": [{"hop": "H moves among the metals", "saddles_on_the_way": 1, "at_the_highest": "a rearrangement on the way", "H_moves_Å": [2.0], "film's_change": {"furthest_move": "O by 1.80 Å", "move_over_0.5_Å": "2 O", "bonds_broken": "2 Ga–O", "bonds_made": "2 Ga–O"}, "saddle": {"its_unstable_mode_moves_most": "O", "hydrogen": [{"nearest_O_Å": 2.415, "its_metals": "Ga at 1.60 Å (4 O)", "Bader_charge_e": -0.41}], "moving_O's_metals": "Ga at 1.82 Å (4 O), Ga at 1.91 Å (4 O), Ga at 2.09 Å (5 O)", "imaginary_wavenumber_cm⁻¹": 84}, "end": {"hydrogen_is": "H on metal", "hydrogen": [{"nearest_O_Å": 2.316, "its_metals": "Ga at 1.72 Å (4 O), Ga at 1.92 Å (4 O)", "Bader_charge_e": -0.46}]}, "end_over_the_start_eV": {"r²SCAN": 0.54, "HSE06": 0.6, "DD-PBE0": 0.66, "HISS": 0.8, "HSE06, relaxed": 0.55}, "barrier's_range_across_methods": {"eV": 0.41, "percent_of_their_mean": 34}, "zero-point_change_eV": -0.1, "rates": {"100 °C": {"prefactor_THz": 200.0, "log10_of_the_rate_per_second": {"r²SCAN": 0.5, "HSE06": -1.2, "DD-PBE0": -2.5, "HISS": -5.0, "HSE06, relaxed": -1.3}, "range_in_decades": 5.6, "H's_rate_over_D's": 1.1}, "250 °C": {"prefactor_THz": 120.0, "log10_of_the_rate_per_second": {"r²SCAN": 4.3, "HSE06": 3.0, "DD-PBE0": 2.1, "HISS": 0.3, "HSE06, relaxed": 3.0}, "range_in_decades": 4.0, "H's_rate_over_D's": 1.1}, "400 °C": {"prefactor_THz": 99.0, "log10_of_the_rate_per_second": {"r²SCAN": 6.4, "HSE06": 5.4, "DD-PBE0": 4.7, "HISS": 3.3, "HSE06, relaxed": 5.4}, "range_in_decades": 3.1, "H's_rate_over_D's": 1.0}}}, {"hop": "H moves among the metals", "saddles_on_the_way": 1, "H_moves_Å": [1.9], "film's_change": {"furthest_move": "O by 1.85 Å", "move_over_0.5_Å": "2 O and 1 Ga", "bonds_broken": "2 Ga–O", "bonds_made": "4 Ga–O"}, "saddle": {"its_unstable_mode_moves_most": "O", "hydrogen": [{"nearest_O_Å": 2.14, "its_metals": "Ga at 1.56 Å (4 O), Ga at 1.83 Å (4 O), Ga at 2.18 Å (4 O)", "Bader_charge_e": -0.49}], "moving_O's_metals": "Ga at 1.76 Å (4 O), Ga at 1.80 Å (4 O)", "imaginary_wavenumber_cm⁻¹": 136}, "end": {"hydrogen_is": "H on metal", "hydrogen": [{"nearest_O_Å": 2.198, "its_metals": "Ga at 1.66 Å (4 O), Ga at 1.82 Å (5 O)", "Bader_charge_e": -0.49}]}, "end_over_the_start_eV": {"r²SCAN": 0.87, "HSE06": 0.87, "DD-PBE0": 0.91, "HISS": 1.04, "HSE06, relaxed": 0.87}, "barrier's_range_across_methods": {"eV": 0.06, "percent_of_their_mean": 5}, "zero-point_change_eV": 0.01, "rates": {"100 °C": {"prefactor_THz": 8.9, "log10_of_the_rate_per_second": {"r²SCAN": -2.8, "HSE06": -2.5, "DD-PBE0": -2.6, "HISS": -3.3, "HSE06, relaxed": -2.5}, "range_in_decades": 0.8, "H's_rate_over_D's": 0.8}, "250 °C": {"prefactor_THz": 11.0, "log10_of_the_rate_per_second": {"r²SCAN": 1.8, "HSE06": 2.1, "DD-PBE0": 1.9, "HISS": 1.5, "HSE06, relaxed": 2.0}, "range_in_decades": 0.6, "H's_rate_over_D's": 0.9}, "400 °C": {"prefactor_THz": 12.0, "log10_of_the_rate_per_second": {"r²SCAN": 4.4, "HSE06": 4.6, "DD-PBE0": 4.5, "HISS": 4.1, "HSE06, relaxed": 4.5}, "range_in_decades": 0.5, "H's_rate_over_D's": 0.9}}}, {"hop": "from H on metal to a hydroxyl", "saddles_on_the_way": 1, "H_moves_Å": [2.62], "film's_change": {"furthest_move": "Ga by 0.56 Å", "move_over_0.5_Å": "1 Ga", "bonds_broken": "2 Ga–O", "bonds_made": "1 Ga–O"}, "saddle": {"its_unstable_mode_moves_most": "H", "hydrogen": [{"nearest_O_Å": 1.432, "next_O_Å": 2.55, "between_those_O_Å": 3.02, "nearest_O's_metals": "Ga at 1.83 Å (4 O), Ga at 1.93 Å (4 O)", "its_metals": "Ga at 1.71 Å (3 O)", "Bader_charge_e": -0.01}], "imaginary_wavenumber_cm⁻¹": 1273}, "end": {"hydrogen_is": "a hydroxyl", "hydrogen": [{"nearest_O_Å": 0.968, "next_O_Å": 2.48, "between_those_O_Å": 3.25, "nearest_O's_metals": "Ga at 1.86 Å (4 O)", "Bader_charge_e": 0.59}], "trapped_electrons": {"of_the_highest_filled_level": "Ga with 3 O has 25% (and gains 0.72 e), Ga with 4 O has 19% (and gains 0.47 e)", "closest_of_those_metals": "Ga–Ga at 2.51 Å, against 3.13 in the perfect film"}}, "end_over_the_start_eV": {"r²SCAN": 0.01, "HSE06": -0.09, "DD-PBE0": -0.09, "HISS": -0.07, "HSE06, relaxed": -0.1}, "barrier's_range_across_methods": {"eV": 0.05, "percent_of_their_mean": 3}, "zero-point_change_eV": -0.04, "rates": {"100 °C": {"prefactor_THz": 350.0, "log10_of_the_rate_per_second": {"r²SCAN": -6.4, "HSE06": -5.8, "DD-PBE0": -6.1, "HISS": -6.4, "HSE06, relaxed": -5.7}, "range_in_decades": 0.7, "H's_rate_over_D's": 4.1}, "250 °C": {"prefactor_THz": 140.0, "log10_of_the_rate_per_second": {"r²SCAN": -0.8, "HSE06": -0.4, "DD-PBE0": -0.6, "HISS": -0.8, "HSE06, relaxed": -0.3}, "range_in_decades": 0.5, "H's_rate_over_D's": 2.3}, "400 °C": {"prefactor_THz": 100.0, "log10_of_the_rate_per_second": {"r²SCAN": 2.4, "HSE06": 2.7, "DD-PBE0": 2.6, "HISS": 2.4, "HSE06, relaxed": 2.8}, "range_in_decades": 0.4, "H's_rate_over_D's": 1.8}}}]}], "note_on_the_runs": "A run of rough relaxations has up to four, with the time of all and the steps of the longest.", "run_times": ["rough r²SCAN relaxations of a search, in our DFT code, 9 runs (180 atoms): 463 to 779 s each on 8 vCPUs (AMD EPYC).", "rough r²SCAN bands, with their saddles and descents, in our DFT code, 22 runs (180 atoms): 141 to 3,152 s each on 8 vCPUs (AMD EPYC, Intel Xeon).", "r²SCAN saddle search and single point, in our DFT code, 3 runs (180 atoms): 305 to 307 s each on 8 vCPUs (AMD EPYC).", "single points in HSE06, DD-PBE0, HISS, with the search for lower states, in our DFT code, 6 runs (180 atoms): 37 to 76 s each on one H200.", "HSE06 saddle search and single point, in our DFT code, 3 runs (180 atoms): 30 to 32 s each on one H200.", "r²SCAN relaxation and single point, in our DFT code, 3 runs (180 atoms): 231 to 285 s each on 8 vCPUs (AMD EPYC).", "HSE06 relaxation and single point, in our DFT code, 3 runs (180 atoms): 24 to 32 s each on one H200.", "the whole cell's rough r²SCAN force constants, by finite differences, in our DFT code, 4 runs (180 atoms): 164 to 227 s each on one H200."]}